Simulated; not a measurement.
{"property": "nucleation of a metal on a surface: a small cluster, flat against heaped", "metal": "Sb", "atoms": 5, "substrate": "α-cristobalite SiO₂(101) with 4.9 F per nm²", "series": ["Sb clusters on α-cristobalite SiO₂(101) with 4.9 F per nm², by the number of atoms", "Clusters of 5 atoms on α-cristobalite SiO₂(101) with 4.9 F per nm², by the metal", "Clusters of 5 Sb atoms, by the substrate"], "slab": "The slab was cut from the bulk crystal, with two sheets of tetrahedra. Its lowest layers are held at the bulk's places, and their cut bonds are capped with H. Its top was annealed with the learned potential PET-MAD-S 1.6, and r²SCAN+rVV10 then chose among several forms. Its cell has 104 atoms.", "method": "Plane-wave PAW DFT, with a dipole correction, a 2×2 k-mesh and 0.03 eV of Gaussian smearing, from which the energies are extrapolated to none. r²SCAN+rVV10 (cutoff 570 eV) chose the structures. PBEsol (510 eV) and rev-vdW-DF2 (510 eV) relaxed those again wherever they give a value, with no wider search. All are on r²SCAN+rVV10's lattice. In the DFT code each final energy had a search for lower electronic states with collinear spins, which doesn't try every magnetic order. There is no spin–orbit, zero-point or thermal term, and no vibrations were calculated. The free atom is in each method's lowest state, which needn't be the real atom's.", "search": "The learned potentials PET-MAD-S v1.6.0 and PET-OMat-S v1.0.0 (with D3) and a third one relaxed 486 random, grown and altered starts, and any that split or came within 4.3 Å of its periodic image was dropped. r²SCAN+rVV10 at 450 eV on a 1×1 k-mesh shifted off Γ began to relax 13 of their low structures, and went on with 5, of which 3 had the full settings. A potential also chose some of the relaxations' steps, but every structure here ends on DFT's own forces (at most 0.06 eV/Å, or 0.08 in the other relaxed methods).", "definitions": "A cluster is heaped if an atom sits on top of others, or stands over 1.2 Å above one and clearly further from the slab, so an upright one counts. Any other is called flat, and can be tilted, puckered or even three-dimensional. Either may be a saddle. One under which a bond of the slab has parted counts apart, as reacted. Reactions, alloying and defects weren't searched for. But for their difference, the energies are of the lower of flat and heaped, and a positive binding is a gain.", "known_errors": "This method missed our own marks against measurements. In r²SCAN+rVV10, dimers' binding on metals had a median error of 47% (0.09 eV; always guessing the measured median gives 34%), too strong in 6 of 14, with the right sign in 10 of 11 changes over 0.1 eV. Lone atoms' binding, nearly all on metals, had a median error of 26% (0.53 eV; always guessing the measured median gives 15%), too strong in 21 of 26, with the right sign in 48 of 62 changes over 0.1 eV. Whether the flat cluster of six is the lower gave the observed wetting in 50 of 59 pairs, and wrongly said 'wets' in 9 and 'does not wet' in 0, while guessing that metals alone are wetted gets 50. No nitride, silica or passivated face was among these. A search of twice the effort from another seed, on 25 random pairs of this sort, ended over 0.1 eV lower for 8 of 129 structures and as much higher for 1 (by at most 1.2 eV, or 11% of that one's binding against free atoms). It found 6 forms that the first hadn't, and missed 3. With a denser mesh (and a metal one layer thicker) or a wider sheet, the binding per atom of 12 clusters of four against free atoms moved by at most 0.09 eV (2%). Heaped less flat moved by at most 0.11 eV (10% of its mean size), but for one case whose new search missed the lowest heap, by 2.0 eV.", "note": "Its flat form's atoms differ in height by 1.4 Å, so that form isn't a level layer.", "energies_eV": {"heaped less flat, for the whole cluster (positive if flat is lower)": {"r²SCAN+rVV10": -1.08, "PBEsol": -1.1, "rev-vdW-DF2": -0.96}, "binding per atom, against lone adatoms": {"r²SCAN+rVV10": 2.06, "PBEsol": 2.45, "rev-vdW-DF2": 2.2}, "binding of the last atom, against a lone adatom": {"r²SCAN+rVV10": 1.5, "PBEsol": 1.81, "rev-vdW-DF2": 1.62}, "binding per atom, against free atoms": {"r²SCAN+rVV10": 2.22, "PBEsol": 2.48, "rev-vdW-DF2": 2.36}, "binding against two clusters, of 3 and 2 atoms": {"r²SCAN+rVV10": 2.46, "PBEsol": 2.66, "rev-vdW-DF2": 2.23}}, "agreement_on_the_sign": {"heaped less flat, for the whole cluster (positive if flat is lower)": "all 3 methods agree", "binding per atom, against lone adatoms": "all 3 methods agree"}, "structures_in_r²SCAN+rVV10": {"surface_cell_ang": [[12.86, 0.0], [-2.05, 12.69]], "flat": {"shape": "planar", "raised_atoms": 0, "distances_between_neighbours_ang": [2.66, 2.67, 2.73, 2.74, 2.79], "each_atom's_nearest_in_the_slab_ang": ["F 3.47", "F 3.65", "F 3.49", "F 3.56", "F 3.56"], "heights_over_the_clean_slab's_highest_atom_but_H_ang": [1.78, 2.02, 3.13, 1.87, 3.01], "largest_move_of_a_slab_atom_but_H_ang": 0.12, "bader_charge_e": 0.11, "atoms'_Hirshfeld_moments_muB": [0.5, -0.1, 0.4, -0.1, 0.3], "moment_of_the_cell_muB": 1.0, "highest_filled_and_lowest_empty_level_on_the_mesh_from_the_vacuum_eV": [-5.59, -4.93], "binding_within_the_cluster_lifted_off_and_frozen_eV": 9.5, "binding_of_that_frozen_cluster_to_the_slab_eV": 0.53, "distance_to_its_periodic_image_ang": 8.7, "atoms_from_its_middle_ang": ["Sb 1.34 1.64 -0.58", "Sb -1.36 1.92 -0.35", "Sb -2.10 -0.38 0.77", "Sb 2.10 -0.99 -0.49", "Sb 0.02 -2.19 0.65"], "nearest_slab_atoms_ang": ["F 3.89 0.99 -2.85", "F -1.74 -1.74 -2.42", "F 0.10 4.15 -2.83", "O 0.92 2.21 -4.34", "O -0.21 -0.13 -3.77"]}, "heaped": {"shape": "three-dimensional", "raised_atoms": 1, "distances_between_neighbours_ang": [2.8, 2.83, 2.84, 2.87, 2.87, 2.87, 2.88], "each_atom's_nearest_in_the_slab_ang": ["F 3.66", "F 3.38", "F 5.36", "F 3.41", "F 3.64"], "heights_over_the_clean_slab's_highest_atom_but_H_ang": [1.81, 1.82, 4.25, 3.09, 1.71], "largest_move_of_a_slab_atom_but_H_ang": 0.09, "bader_charge_e": 0.1, "atoms'_Hirshfeld_moments_muB": [0.1, 0.0, 0.1, 0.0, 0.8], "moment_of_the_cell_muB": 1.0, "highest_filled_and_lowest_empty_level_on_the_mesh_from_the_vacuum_eV": [-4.83, -3.54], "binding_within_the_cluster_lifted_off_and_frozen_eV": 10.58, "binding_of_that_frozen_cluster_to_the_slab_eV": 0.53, "distance_to_its_periodic_image_ang": 10.0, "atoms_from_its_middle_ang": ["Sb -1.57 1.01 -0.73", "Sb 1.31 1.16 -0.71", "Sb -0.21 1.00 1.72", "Sb -1.00 -1.49 0.55", "Sb 1.47 -1.67 -0.83"], "nearest_slab_atoms_ang": ["F 3.63 0.28 -3.00", "F -1.96 -2.42 -2.59", "F -0.17 3.50 -3.03", "O -0.49 -0.80 -3.95", "O 0.66 1.54 -4.52"]}}, "lone_adatom": {"binding_against_the_free_atom_eV": {"r²SCAN+rVV10": 0.17, "PBEsol": 0.03, "rev-vdW-DF2": 0.16}, "in_r²SCAN+rVV10": {"each_atom's_nearest_in_the_slab_ang": ["F 3.71"], "heights_over_the_clean_slab's_highest_atom_but_H_ang": [1.6], "largest_move_of_a_slab_atom_but_H_ang": 0.03, "bader_charge_e": 0.05, "atoms'_Hirshfeld_moments_muB": [2.8], "moment_of_the_cell_muB": 3.0, "highest_filled_and_lowest_empty_level_on_the_mesh_from_the_vacuum_eV": [-5.95, -3.32]}}, "free_atom's_unpaired_electrons": {"r²SCAN+rVV10": 3.0, "PBEsol": 3.0, "rev-vdW-DF2": 3.0, "HSE06+D3(BJ)": 3.0}, "clean_slab_in_r²SCAN+rVV10": {"band_edges_from_the_vacuum_on_a_2x2_mesh_through_Gamma_eV": [-9.39, -2.32]}, "other_runs": "Those of the lone adatom, the clean slab and the other references are in this pair's record of two atoms, and each smaller cluster's in its own.", "run_times": ["relaxations with a learned potential, and not DFT, 4 runs (109 atoms): 3 to 33 s each on one shared H100.", "search for a cluster's structures on the learned potential PET-MAD-S v1.6.0 (109 atoms): 1,041 s on 8 vCPUs (AMD EPYC).", "search for a cluster's structures on the learned potential PET-OMat-S v1.0.0 (109 atoms): 952 s on 8 vCPUs (AMD EPYC).", "r²SCAN+rVV10 points of a first look at a cluster, in the DFT code, 3 runs (109 atoms): 80 to 414 s each on 8 vCPUs (AMD EPYC, Intel Xeon).", "r²SCAN+rVV10 points of a first look at a cluster (first steps chosen on PET-MAD-S v1.6.0, corrected to them), in the DFT code, 5 runs (109 atoms): 117 to 212 s each on 8 vCPUs (AMD EPYC, AMD EPYC 9755, Intel Xeon).", "r²SCAN+rVV10 points of a first look at a cluster (first steps chosen on PET-OMat-S v1.0.0, corrected to them), in the DFT code, 5 runs (109 atoms): 149 to 362 s each on 8 vCPUs (AMD EPYC, AMD EPYC 9755, Intel Xeon).", "r²SCAN+rVV10 points that relax a cluster (first steps chosen on PET-OMat-S v1.0.0, corrected to them), in the DFT code, 3 runs (109 atoms): 540 to 848 s each on 8 vCPUs (AMD EPYC, AMD EPYC 9755, Intel Xeon).", "r²SCAN+rVV10 points that relax a cluster, in the DFT code, 2 runs (109 atoms): 134 to 160 s each on 8 vCPUs (AMD EPYC 9755, Intel Xeon).", "r²SCAN+rVV10 points that relax a cluster, with the search for lower states (first steps chosen on PET-OMat-S v1.0.0, corrected to them), in the DFT code, 3 runs (109 atoms): 495 to 771 s each on 16 vCPUs (AMD EPYC, Intel Xeon 6975P-C, Intel Xeon Platinum 8488C).", "PBEsol points that relax a cluster, with the search for lower states (first steps chosen on PET-OMat-S v1.0.0, corrected to them), in the DFT code, 2 runs (109 atoms): 246 to 345 s each on 16 vCPUs (AMD EPYC 9755, Intel Xeon 6975P-C).", "rev-vdW-DF2 points that relax a cluster, with the search for lower states (first steps chosen on PET-OMat-S v1.0.0, corrected to them), in the DFT code, 2 runs (109 atoms): 194 to 244 s each on 16 vCPUs (AMD EPYC, Intel Xeon 6975P-C).", "r²SCAN+rVV10 single points of a cluster lifted off its slab, with the search for lower states, in the DFT code, 2 runs (5 atoms): 82 to 85 s each on 8 vCPUs (AMD EPYC 9755)."]}